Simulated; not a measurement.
{"property": "nucleation of a metal on a surface: a small cluster, flat against heaped", "metal": "Mn", "atoms": 5, "substrate": "bare WC(0001), ending in W", "series": ["Mn clusters on bare WC(0001), ending in W, by the number of atoms", "Clusters of 5 atoms on bare WC(0001), ending in W, by the metal", "Clusters of 5 Mn atoms, by the substrate"], "slab": "The slab was cut from the bulk crystal, with 7 atomic layers, and W outermost on both sides. The lowest 3 are held at the bulk's places. Its cell has 84 atoms.", "method": "Plane-wave PAW DFT, with a dipole correction, a 3×3 k-mesh and 0.15 eV of Gaussian smearing, from which the energies are extrapolated to none. r²SCAN+rVV10 (cutoff 510 eV) chose the structures. RPBE (420 eV) and PBEsol (420 eV) relaxed those again wherever they give a value, with no wider search. All are on r²SCAN+rVV10's lattice. In the DFT code each final energy had a search for lower electronic states with collinear spins, which doesn't try every magnetic order. There is no spin–orbit, zero-point or thermal term, and no vibrations were calculated. The free atom is in each method's lowest state, which needn't be the real atom's.", "search": "The learned potentials PET-MAD-S v1.6.0 and PET-OMat-S v1.0.0 (with D3) and a third one relaxed 490 random, grown and altered starts, and any that split or came within 4.3 Å of its periodic image was dropped. r²SCAN+rVV10 at 450 eV on a 2×2 k-mesh shifted off Γ began to relax 22 of their low structures, and went on with 8, of which 4 had the full settings. A potential also chose some of the relaxations' steps, but every structure here ends on DFT's own forces (at most 0.06 eV/Å, or 0.08 in the other relaxed methods).", "definitions": "A cluster is heaped if an atom sits on top of others, or stands over 1.2 Å above one and clearly further from the slab, so an upright one counts. Any other is called flat, and can be tilted, puckered or even three-dimensional. Either may be a saddle. One under which a bond of the slab has parted counts apart, as reacted. Reactions, alloying and defects weren't searched for. But for their difference, the energies are of the lower of flat and heaped, and a positive binding is a gain.", "known_errors": "This method missed our own marks against measurements. In r²SCAN+rVV10, dimers' binding on metals had a median error of 47% (0.09 eV; always guessing the measured median gives 34%), too strong in 6 of 14, with the right sign in 10 of 11 changes over 0.1 eV. Lone atoms' binding, nearly all on metals, had a median error of 26% (0.53 eV; always guessing the measured median gives 15%), too strong in 21 of 26, with the right sign in 48 of 62 changes over 0.1 eV. Whether the flat cluster of six is the lower gave the observed wetting in 50 of 59 pairs, and wrongly said 'wets' in 9 and 'does not wet' in 0, while guessing that metals alone are wetted gets 50. No nitride, silica or passivated face was among these. A search of twice the effort from another seed, on 25 random pairs of this sort, ended over 0.1 eV lower for 8 of 129 structures and as much higher for 1 (by at most 1.2 eV, or 11% of that one's binding against free atoms). It found 6 forms that the first hadn't, and missed 3. With a denser mesh (and a metal one layer thicker) or a wider sheet, the binding per atom of 12 clusters of four against free atoms moved by at most 0.09 eV (2%). Heaped less flat moved by at most 0.11 eV (10% of its mean size), but for one case whose new search missed the lowest heap, by 2.0 eV.", "energies_eV": {"heaped less flat, for the whole cluster (positive if flat is lower)": {"r²SCAN+rVV10": 1.07, "RPBE": 1.06}, "binding per atom, against lone adatoms": {"r²SCAN+rVV10": 0.33, "RPBE": 0.37, "PBEsol": 0.41}, "binding of the last atom, against a lone adatom": {"r²SCAN+rVV10": 0.55, "RPBE": 0.63, "PBEsol": 0.7}, "binding per atom, against free atoms": {"r²SCAN+rVV10": 3.39, "RPBE": 2.93, "PBEsol": 3.9}, "binding against two clusters, of 3 and 2 atoms": {"r²SCAN+rVV10": 0.67, "RPBE": 0.72, "PBEsol": 0.81}}, "agreement_on_the_sign": {"heaped less flat, for the whole cluster (positive if flat is lower)": "all 2 methods agree", "binding per atom, against lone adatoms": "all 3 methods agree"}, "changes_of_form": ["In PBEsol the heaped cluster became flat."], "structures_in_r²SCAN+rVV10": {"surface_cell_ang": [[10.07, 0.0], [-5.04, 8.72]], "flat": {"shape": "planar", "raised_atoms": 0, "distances_between_neighbours_ang": [2.69, 2.69, 2.78, 2.79, 2.8, 2.8, 2.92], "each_atom's_nearest_in_the_slab_ang": ["W 2.69, W 2.71, W 2.88", "W 2.77, W 2.78, W 2.78", "W 2.66, W 2.68, W 2.80", "W 2.66, W 2.68, W 2.80", "W 2.69, W 2.71, W 2.88"], "heights_over_the_clean_slab's_highest_atom_but_H_ang": [2.2, 2.23, 2.14, 2.14, 2.2], "largest_move_of_a_slab_atom_but_H_ang": 0.05, "bader_charge_e": 0.68, "atoms'_Hirshfeld_moments_muB": [4.2, 4.0, 4.0, 4.0, 4.2], "moment_of_the_cell_muB": 19.3, "work_function_eV": 3.75, "binding_within_the_cluster_lifted_off_and_frozen_eV": 4.57, "binding_of_that_frozen_cluster_to_the_slab_eV": 12.4, "distance_to_its_periodic_image_ang": 5.2, "atoms_from_its_middle_ang": ["Mn -0.56 -1.95 0.02", "Mn -0.48 0.84 0.05", "Mn 1.96 2.20 -0.04", "Mn -2.89 -0.60 -0.04", "Mn 1.97 -0.49 0.02"], "nearest_slab_atoms_ang": ["W -2.18 0.86 -2.15", "W 0.34 2.31 -2.15", "W 2.91 0.83 -2.15", "W -2.18 -2.11 -2.15", "W 0.36 -0.63 -2.14", "W -4.70 -0.63 -2.18", "W 2.90 3.76 -2.18", "W 2.88 -2.11 -2.18", "W 0.38 -3.55 -2.18"]}, "heaped": {"shape": "three-dimensional", "raised_atoms": 1, "distances_between_neighbours_ang": [2.69, 2.69, 2.69, 2.69, 2.77, 2.8, 3.1, 3.1], "each_atom's_nearest_in_the_slab_ang": ["W 2.65, W 2.77, W 2.89", "W 2.67, W 2.71, W 2.83", "W 4.15", "W 2.65, W 2.77, W 2.89", "W 2.67, W 2.71, W 2.83"], "heights_over_the_clean_slab's_highest_atom_but_H_ang": [2.21, 2.17, 3.9, 2.21, 2.17], "largest_move_of_a_slab_atom_but_H_ang": 0.07, "bader_charge_e": 0.73, "atoms'_Hirshfeld_moments_muB": [4.3, 4.2, -4.3, 4.3, 4.2], "moment_of_the_cell_muB": 12.6, "work_function_eV": 3.53, "binding_within_the_cluster_lifted_off_and_frozen_eV": 5.32, "binding_of_that_frozen_cluster_to_the_slab_eV": 10.59, "distance_to_its_periodic_image_ang": 6.2, "atoms_from_its_middle_ang": ["Mn -0.43 2.05 -0.32", "Mn -1.97 -0.65 -0.36", "Mn -0.01 -0.01 1.37", "Mn 1.99 0.64 -0.32", "Mn 0.43 -2.03 -0.36"], "nearest_slab_atoms_ang": ["W 1.31 -0.71 -2.50", "W -1.27 0.78 -2.50", "W -1.25 -2.17 -2.49", "W 1.30 2.25 -2.47", "W -3.79 -0.69 -2.54", "W 1.30 -3.63 -2.54", "W -1.25 3.69 -2.54", "W 3.82 0.77 -2.54"]}}, "lone_adatom": {"binding_against_the_free_atom_eV": {"r²SCAN+rVV10": 3.06, "RPBE": 2.56, "PBEsol": 3.49}, "in_r²SCAN+rVV10": {"each_atom's_nearest_in_the_slab_ang": ["W 2.58, W 2.59"], "heights_over_the_clean_slab's_highest_atom_but_H_ang": [2.08], "largest_move_of_a_slab_atom_but_H_ang": 0.06, "bader_charge_e": 0.28, "atoms'_Hirshfeld_moments_muB": [4.2], "moment_of_the_cell_muB": 3.9, "work_function_eV": 4.15}}, "free_atom's_unpaired_electrons": {"r²SCAN+rVV10": 5.0, "RPBE": 5.0, "PBEsol": 5.0}, "clean_slab_in_r²SCAN+rVV10": {"work_function_eV": 5.18}, "other_runs": "Those of the lone adatom, the clean slab and the other references are in this pair's record of two atoms, and each smaller cluster's in its own.", "run_times": ["relaxations with a learned potential, and not DFT, 5 runs (89 atoms): 1 to 18 s each on one shared H100.", "search for a cluster's structures on the learned potential PET-MAD-S v1.6.0 (89 atoms): 421 s on 8 vCPUs (Intel Xeon).", "search for a cluster's structures on the learned potential PET-OMat-S v1.0.0 (89 atoms): 453 s on 8 vCPUs (Intel Xeon).", "r²SCAN+rVV10 points of a first look at a cluster, in the DFT code, 8 runs (89 atoms): 15 to 19 s each on one H100.", "r²SCAN+rVV10 points of a first look at a cluster (first steps chosen on PET-OMat-S v1.0.0, corrected to them), in the DFT code, 7 runs (89 atoms): 22 to 27 s each on one H100.", "r²SCAN+rVV10 points of a first look at a cluster (first steps chosen on PET-MAD-S v1.6.0, corrected to them), in the DFT code, 7 runs (89 atoms): 25 to 49 s each on one H100.", "r²SCAN+rVV10 points that relax a cluster (first steps chosen on PET-OMat-S v1.0.0, corrected to them), in the DFT code, 6 runs (89 atoms): 23 to 92 s each on one H100.", "r²SCAN+rVV10 points that relax a cluster, in the DFT code, 2 runs (89 atoms): 11 to 13 s each on one H100.", "r²SCAN+rVV10 points that relax a cluster, with the search for lower states, in the DFT code, 2 runs (89 atoms): 38 to 40 s each on one H100.", "r²SCAN+rVV10 points that relax a cluster, with the search for lower states (first steps chosen on PET-OMat-S v1.0.0, corrected to them), in the DFT code, 2 runs (89 atoms): 56 to 66 s each on one H100.", "RPBE points that relax a cluster, with the search for lower states, in the DFT code, 2 runs (89 atoms): 29 to 32 s each on one H100.", "PBEsol points that relax a cluster, with the search for lower states, in the DFT code, 2 runs (89 atoms): 46 to 105 s each on one H100.", "r²SCAN+rVV10 single points of a cluster lifted off its slab, with the search for lower states, in the DFT code, 2 runs (5 atoms): 13 to 19 s each on one H100."]}